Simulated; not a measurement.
{"material": "P4₂/mnm RuO₂(110) on Pmn2₁ Cu₂HgSiSe₄(010)", "family": "metals on semiconductors and insulators", "design": {"substrate": "Cu2HgSiSe4", "film": "RuO2", "fit": 1}, "method": "One abrupt interface between two stoichiometric slabs in vacuum, at 0 K, with the film strained to the substrate. Indices are on the axes of each space group's standard setting. Each crystal was relaxed beforehand in r²SCAN+rVV10 in VASP. The learned potential PET-MAD ranked its faces and endings, and with D3 chose the arrangement, and but for magnetic metals and some other magnets set the film's thinning and inner displacements and each slab's far face, which DFT holds as they are. r²SCAN+rVV10 in our DFT code (PAW, 480 eV, dipole correction) relaxed up to 6 Å on each side of the interface, and the same atoms of each slab alone, for up to three pairs of endings. The values are those of the pair with the highest work of separation less the cost of its two cuts, which is the potential's less what the bare slabs gain in DFT. Band edges are those of the unstrained bulk crystals in HSE06, plus any spin–orbit shift from r²SCAN in VASP, lined up by the atoms' potentials in each slab's middle, and followed to the interface along any field there.", "check_against_measurements": {"summary": "The barriers were compared with published measurements on 249 pairs, whatever face was measured and with a pair's two barriers related by its measured gap, and were 0.45 eV off for electrons and 0.53 for holes (root mean square), with the largest misses on wide gaps. Their differences between two substrates under one metal beat predicting none, though for electrons only narrowly without the gaps of over 5 eV, but those between two metals on one substrate didn't: they were 0.44 eV off against 0.38, though 70% of those measured at 0.2 eV or more had the right sign. The works were compared with those of 62 pairs, mostly from liquid drops on ceramics or glass and then raised by 28% (the median by which the solid metals' calculated surface energies exceed their liquids' measured surface tensions), and were 0.76 J/m² too high on average, most of all on nitrides, SiC and diamond, and their differences were worse than predicting none (1.04 against 0.54 J/m²). The dipole is unchecked. Where two metals' barriers were calculated to differ by 0.65 eV or more, the measured difference was typically a third of that, so a ranking of metals is the calculation's, and may not hold in real contacts. The 25 electron barriers that were calculated at 0.6 eV or less, with 1.5 eV or more for holes, were 0.5 eV too low on average. About a fifth of the library was added after this comparison: most of its magnets, ordered alloys and semimetals, every crystal of over 24 atoms, and those with Pr, Nd or a noble gas. Eleven electron barriers with those metals, seven of them Cr's, were then 0.77 eV off, or 0.43 without Cr on BN, which was 2.2 eV too low. Three more were stopped unfinished.", "properties": {"electron barrier": {"bar": "missed, with an error in a change of substrate of 0.63 eV, against a bar of 0.40 and 1.31 for predicting no change", "least_change_taken_as_resolved": "0.65 eV"}, "hole barrier": {"bar": "missed, with an error in a change of substrate of 0.80 eV, against a bar of 0.40 and 1.71 for predicting no change", "least_change_taken_as_resolved": "0.8 eV"}}, "failed": {"a barrier's change between two metals on one substrate": "an error of 0.44 eV, against a bar of 0.40 and 0.38 for predicting no change", "work of separation": "an error in a change of 1.04 J/m², against a bar of 0.45 and 0.54 for predicting no change"}}, "known_limit": "Against measurements of liquid metals on crystals with a gap, this method's works of separation did worse than predicting no change. They are those of ideal, clean faces, and can be many times the measured ones, above all on diamond, SiC and nitrides.", "warnings": ["Spin–orbit coupling may close or invert Cu₂HgSiSe₄'s gap, which these edges don't allow for, so they may be out by a few tenths of an eV.", "Nothing tests how far the two crystals would react in time, or whether this interface could be grown. Other faces, endings or oxygen contents can give very different values."], "substrate": {"formula": "Cu2HgSiSe4", "space_group": "Pmn2_1", "lattice_lengths_A": [8.003, 6.772, 6.574], "face": "(010)", "cells_in_the_ending": 1, "outer_planes_before_relaxing": "Cu₂Se₂, SiSe at 1.0 Å, HgSe at 1.3 Å", "on_the_relaxed_bare_face": "each element's outermost atom lies at a depth of 0.0 Å for Se, 0.9 Å for Cu, 1.1 Å for Si and 1.3 Å for Hg", "hse06_gap_eV": 1.04, "r2scan_rvv10_gap_without_spin_orbit_coupling_eV": 0.31, "spin_orbit_coupling_included": true, "bare_ionisation_energy_eV": 5.54, "bare_electron_affinity_eV": 4.5}, "film": {"formula": "RuO2", "space_group": "P4_2/mnm", "lattice_lengths_A": [4.469, 4.469, 3.11], "face": "(110)", "cells_in_the_ending": 1, "outer_planes_before_relaxing": "O, Ru₂O₂ at 1.2 Å, O at 2.5 Å", "on_the_relaxed_bare_face": "each element's outermost atom lies at a depth of 0.0 Å for O and 1.0 Å for Ru", "note": "The lattice lengths are the unstrained crystal's, and the bare levels the strained film's.", "bare_work_function_eV": 5.55}, "fit": "5 cells of RuO₂(110) on 2 of Cu₂HgSiSe₄(010), with [1-10] along [001], in 105.2 Å² and 248 atoms; the film is strained by +4.0% and +2.9% in the plane and −1.2% along its normal", "values": {"electron_barrier_eV": 0.33, "hole_barrier_eV": 0.71, "work_of_separation_J_per_m2": 1.0, "shortest_distance_across_A": 1.89, "interface_dipole_eV": 0.72}, "standard_errors": {}, "definitions": {"electron_barrier_eV": "The substrate's conduction edge less the Fermi level.", "hole_barrier_eV": "The Fermi level less the substrate's valence edge.", "work_of_separation_J_per_m2": "The energy to part the interface into two relaxed slabs, with the film still strained.", "shortest_distance_across_A": "The shortest distance between an atom of the substrate and one of the film.", "interface_dipole_eV": "How far joining raises the film's levels against the substrate's, from where a common vacuum level puts them."}, "search": ["the learned potential PET-MAD, with D3's dispersion, relaxed 32 placings, and has a work of separation of 0.94 J/m² for this one", "Cu₂HgSiSe₄ ends, before relaxing and in one cell of its face, in Cu₂Se₂, SiSe at 1.0 Å, HgSe at 1.3 Å", "RuO₂ ends, before relaxing and in one cell of its face, in O, Ru₂O₂ at 1.2 Å, O at 2.5 Å"], "other_endings": [], "bonding": "shortest distance across 1.89 Å (O–Cu, the film's atom first); contacts within 1.17 times their covalent radii and 0.7 Å of both atoms' shortest: O–Cu 3.8 per nm² at 1.89–1.94 Å, Ru–Se 3.8 per nm² at 2.67–2.72 Å", "structure": {"cell_A": [[6.574, 0.0, 0.0], [0.0, 16.005, 0.0], [0.0, 0.0, 51.84]], "symbols": "Se Se Cu Cu Se Si Hg Se Se Hg Si Se Cu Cu Se Se Se Se Cu Cu Se Si Hg Se Se Hg Si Se Cu Cu Se Se Se Se Cu Cu Se Si Hg Se Se Hg Si Se Cu Cu Se Se Se Se Cu Cu Se Si Hg Se Se Hg Si Se Cu Cu Se Se Se Se Cu Cu Se Si Hg Se Se Hg Si Se Cu Cu Se Se Se Se Cu Cu Se Si Hg Se Se Hg Si Se Cu Cu Se Se Se Se Cu Cu Se Si Hg Se Se Hg Si Se Cu Cu Se Se Se Se Cu Cu Se Si Hg Se Se Hg Si Se Cu Cu Se Se O Ru Ru O O O O Ru Ru O O O O Ru Ru O O O O Ru Ru O O O O Ru Ru O O O O Ru Ru O O O O Ru Ru O O O O Ru Ru O O O O Ru Ru O O O O Ru Ru O O O O Ru Ru O O O O Ru Ru O O O O Ru Ru O O O O Ru Ru O O O O Ru Ru O O O O Ru Ru O O O O Ru Ru O O O O Ru Ru O O O O Ru Ru O O O O Ru Ru O O O", "substrate_atoms": 128, "positions_from_the_learned_potential_A": [[0.91, 2.2, 6.81], [0.91, 5.8, 6.82], [3.06, 2.07, 7.69], [3.06, 5.92, 7.68], [4.38, 4.0, 7.54], [0.09, 4.0, 7.95], [0.13, 0.01, 8.11], [3.99, 16.0, 8.25], [0.62, 4.0, 10.2], [3.29, 4.0, 10.08], [3.33, 16.0, 10.43], [1.05, 16.01, 10.63], [0.01, 2.01, 11.38], [0.01, 5.99, 11.38], [4.2, 1.81, 11.51], [4.2, 6.19, 11.51], [0.91, 2.19, 13.62], [0.91, 5.82, 13.62], [3.29, 1.99, 13.76], [3.29, 6.01, 13.76], [4.33, 4.0, 14.53], [0.05, 4.0, 14.74], [6.56, 0.0, 14.93], [3.91, 0.0, 14.94], [0.62, 4.0, 16.97], [3.28, 4.0, 16.98], [3.34, 0.0, 17.16], [1.05, 0.0, 17.38], [0.01, 2.01, 18.15], [0.01, 5.99, 18.15], [4.2, 1.81, 18.28], [4.2, 6.19, 18.28], [0.91, 2.19, 20.4], [0.91, 5.82, 20.4], [3.29, 1.99, 20.53], [3.29, 6.01, 20.53], [4.33, 4.0, 21.3], [0.05, 4.0, 21.51], [6.56, 0.0, 21.7], [3.91, 0.0, 21.71], [0.62, 4.0, 23.74], [3.28, 4.0, 23.75], [3.34, 0.0, 23.94], [1.05, 0.0, 24.15], [0.01, 2.01, 24.92], [0.01, 5.99, 24.92], [4.2, 1.81, 25.05], [4.2, 6.19, 25.05], [0.91, 2.19, 27.17], [0.91, 5.82, 27.17], [3.28, 1.94, 27.29], [3.28, 6.07, 27.29], [4.32, 4.0, 27.93], [0.02, 4.0, 28.22], [6.51, 15.99, 28.34], [3.9, 16.0, 28.52], [0.59, 4.0, 30.41], [3.19, 3.99, 30.31], [3.34, 0.18, 30.76], [1.07, 0.13, 30.71], [6.53, 2.03, 31.61], [6.53, 5.97, 31.61], [4.17, 2.04, 31.83], [4.17, 5.96, 31.83], [0.91, 10.21, 6.81], [0.91, 13.81, 6.82], [3.06, 10.08, 7.69], [3.06, 13.92, 7.68], [4.38, 12.0, 7.54], [0.09, 12.01, 7.95], [0.13, 8.01, 8.11], [3.99, 8.0, 8.25], [0.62, 12.01, 10.2], [3.29, 12.0, 10.08], [3.33, 8.0, 10.43], [1.05, 8.0, 10.63], [0.01, 10.01, 11.38], [0.01, 14.0, 11.38], [4.2, 9.82, 11.51], [4.2, 14.19, 11.51], [0.91, 10.19, 13.62], [0.91, 13.82, 13.62], [3.29, 10.0, 13.76], [3.29, 14.01, 13.76], [4.33, 12.0, 14.53], [0.05, 12.0, 14.74], [6.56, 8.0, 14.93], [3.91, 8.0, 14.94], [0.62, 12.0, 16.97], [3.28, 12.0, 16.98], [3.34, 8.0, 17.16], [1.05, 8.0, 17.38], [0.01, 10.01, 18.15], [0.01, 14.0, 18.15], [4.2, 9.82, 18.28], [4.2, 14.19, 18.28], [0.91, 10.19, 20.4], [0.91, 13.82, 20.4], [3.29, 10.0, 20.53], [3.29, 14.01, 20.53], [4.33, 12.0, 21.3], [0.05, 12.0, 21.51], [6.56, 8.0, 21.7], [3.91, 8.0, 21.71], [0.62, 12.0, 23.74], [3.28, 12.0, 23.75], [3.34, 8.0, 23.94], [1.05, 8.0, 24.15], [0.01, 10.01, 24.92], [0.01, 14.0, 24.92], [4.2, 9.82, 25.05], [4.2, 14.19, 25.05], [0.91, 10.19, 27.17], [0.91, 13.82, 27.17], [3.31, 10.08, 27.33], [3.31, 13.93, 27.33], [4.3, 12.0, 28.36], [0.05, 12.0, 28.37], [6.51, 8.02, 28.34], [3.9, 8.01, 28.52], [0.54, 12.0, 30.65], [3.21, 12.0, 31.0], [3.34, 7.82, 30.76], [1.07, 7.86, 30.71], [0.02, 9.76, 31.74], [0.03, 14.23, 31.74], [4.2, 9.55, 31.98], [4.2, 14.45, 31.98], [3.91, 5.6, 45.03], [0.63, 5.6, 43.81], [3.91, 7.2, 43.99], [5.97, 7.2, 43.96], [1.86, 7.2, 43.96], [3.91, 5.6, 42.71], [0.63, 5.6, 41.96], [3.92, 5.6, 40.79], [0.63, 7.2, 40.77], [2.65, 7.2, 40.77], [5.18, 7.2, 40.78], [0.63, 5.6, 39.57], [3.92, 5.6, 38.85], [0.63, 5.6, 37.64], [3.92, 7.19, 37.64], [5.94, 7.2, 37.65], [1.9, 7.2, 37.65], [3.91, 5.59, 36.42], [0.64, 5.61, 35.7], [3.91, 5.63, 34.51], [0.63, 7.22, 34.49], [2.67, 7.24, 34.47], [5.17, 7.24, 34.5], [0.64, 5.62, 33.35], [3.91, 8.8, 45.03], [0.63, 8.8, 43.81], [3.91, 10.4, 43.99], [5.97, 10.4, 43.96], [1.86, 10.4, 43.96], [3.91, 8.8, 42.71], [0.63, 8.8, 41.96], [3.92, 8.8, 40.79], [0.63, 10.4, 40.77], [2.65, 10.41, 40.77], [5.18, 10.41, 40.78], [0.63, 8.81, 39.57], [3.92, 8.8, 38.85], [0.63, 8.8, 37.65], [3.92, 10.39, 37.67], [5.94, 10.4, 37.66], [1.9, 10.4, 37.67], [3.91, 8.79, 36.46], [0.64, 8.8, 35.74], [3.93, 8.85, 34.54], [0.65, 10.43, 34.55], [2.68, 10.44, 34.57], [5.18, 10.45, 34.59], [0.64, 8.89, 33.39], [3.91, 12.0, 45.03], [0.63, 12.0, 43.81], [3.91, 13.6, 43.99], [5.97, 13.6, 43.96], [1.86, 13.6, 43.96], [3.91, 12.0, 42.71], [0.63, 12.0, 41.96], [3.92, 12.01, 40.79], [0.63, 13.61, 40.77], [2.65, 13.61, 40.77], [5.18, 13.61, 40.78], [0.63, 12.01, 39.57], [3.92, 12.01, 38.85], [0.63, 12.01, 37.68], [3.92, 13.62, 37.67], [5.94, 13.61, 37.67], [1.9, 13.61, 37.67], [3.92, 12.0, 36.53], [0.65, 12.0, 35.78], [3.92, 12.0, 34.68], [0.65, 13.57, 34.55], [2.68, 13.56, 34.57], [5.18, 13.55, 34.59], [0.71, 12.0, 33.43], [3.91, 15.2, 45.03], [0.63, 15.2, 43.81], [3.91, 0.8, 43.99], [5.97, 0.8, 43.96], [1.86, 0.8, 43.96], [3.91, 15.2, 42.71], [0.63, 15.21, 41.96], [3.92, 15.21, 40.79], [0.63, 0.8, 40.77], [2.65, 0.8, 40.77], [5.18, 0.8, 40.78], [0.63, 15.21, 39.57], [3.92, 15.21, 38.85], [0.63, 15.21, 37.65], [3.92, 0.81, 37.64], [5.94, 0.81, 37.65], [1.9, 0.81, 37.65], [3.91, 15.22, 36.46], [0.64, 15.21, 35.74], [3.93, 15.15, 34.54], [0.63, 0.78, 34.49], [2.67, 0.76, 34.47], [5.17, 0.76, 34.5], [0.64, 15.11, 33.39], [3.91, 2.4, 45.03], [0.63, 2.4, 43.81], [3.91, 4.0, 43.99], [5.97, 4.0, 43.96], [1.86, 4.0, 43.96], [3.91, 2.4, 42.71], [0.63, 2.4, 41.96], [3.92, 2.4, 40.79], [0.63, 4.0, 40.77], [2.65, 4.0, 40.77], [5.18, 4.0, 40.78], [0.63, 2.4, 39.57], [3.92, 2.4, 38.85], [0.63, 2.4, 37.63], [3.92, 4.0, 37.63], [5.94, 4.0, 37.64], [1.9, 4.0, 37.64], [3.91, 2.41, 36.42], [0.64, 2.39, 35.7], [3.91, 2.36, 34.51], [0.64, 4.0, 34.47], [2.67, 4.0, 34.44], [5.16, 4.0, 34.44], [0.64, 2.38, 33.35]], "relaxed_positions_A": [[0.91, 2.2, 6.81], [0.91, 5.8, 6.82], [3.06, 2.07, 7.69], [3.06, 5.92, 7.68], [4.38, 4.0, 7.54], [0.09, 4.0, 7.95], [0.13, 0.01, 8.11], [3.99, 16.0, 8.25], [0.62, 4.0, 10.2], [3.29, 4.0, 10.08], [3.33, 16.0, 10.43], [1.05, 16.01, 10.63], [0.01, 2.01, 11.38], [0.01, 5.99, 11.38], [4.2, 1.81, 11.51], [4.2, 6.19, 11.51], [0.91, 2.19, 13.62], [0.91, 5.82, 13.62], [3.29, 1.99, 13.76], [3.29, 6.01, 13.76], [4.33, 4.0, 14.53], [0.05, 4.0, 14.74], [6.56, 0.0, 14.93], [3.91, 0.0, 14.94], [0.62, 4.0, 16.97], [3.28, 4.0, 16.98], [3.34, 0.0, 17.16], [1.05, 0.0, 17.38], [0.01, 2.01, 18.15], [0.01, 5.99, 18.15], [4.2, 1.81, 18.28], [4.2, 6.19, 18.28], [0.91, 2.19, 20.4], [0.91, 5.82, 20.4], [3.29, 1.99, 20.53], [3.29, 6.01, 20.53], [4.33, 4.0, 21.3], [0.05, 4.0, 21.51], [6.56, 0.0, 21.7], [3.91, 0.0, 21.71], [0.62, 4.0, 23.74], [3.28, 4.0, 23.75], [3.34, 0.0, 23.94], [1.05, 0.0, 24.15], [0.01, 2.01, 24.92], [0.01, 5.99, 24.92], [4.2, 1.81, 25.05], [4.2, 6.19, 25.05], [0.91, 2.19, 27.17], [0.91, 5.82, 27.17], [3.29, 1.95, 27.29], [3.29, 6.05, 27.29], [4.31, 4.0, 27.96], [0.02, 4.0, 28.24], [6.47, 15.99, 28.29], [3.88, 16.01, 28.52], [0.59, 4.0, 30.44], [3.19, 4.0, 30.35], [3.33, 0.17, 30.76], [1.05, 0.12, 30.68], [6.56, 2.01, 31.62], [6.56, 5.99, 31.62], [4.17, 2.03, 31.84], [4.17, 5.97, 31.84], [0.91, 10.21, 6.81], [0.91, 13.81, 6.82], [3.06, 10.08, 7.69], [3.06, 13.92, 7.68], [4.38, 12.0, 7.54], [0.09, 12.01, 7.95], [0.13, 8.01, 8.11], [3.99, 8.0, 8.25], [0.62, 12.01, 10.2], [3.29, 12.0, 10.08], [3.33, 8.0, 10.43], [1.05, 8.0, 10.63], [0.01, 10.01, 11.38], [0.01, 14.0, 11.38], [4.2, 9.82, 11.51], [4.2, 14.19, 11.51], [0.91, 10.19, 13.62], [0.91, 13.82, 13.62], [3.29, 10.0, 13.76], [3.29, 14.01, 13.76], [4.33, 12.0, 14.53], [0.05, 12.0, 14.74], [6.56, 8.0, 14.93], [3.91, 8.0, 14.94], [0.62, 12.0, 16.97], [3.28, 12.0, 16.98], [3.34, 8.0, 17.16], [1.05, 8.0, 17.38], [0.01, 10.01, 18.15], [0.01, 14.0, 18.15], [4.2, 9.82, 18.28], [4.2, 14.19, 18.28], [0.91, 10.19, 20.4], [0.91, 13.82, 20.4], [3.29, 10.0, 20.53], [3.29, 14.01, 20.53], [4.33, 12.0, 21.3], [0.05, 12.0, 21.51], [6.56, 8.0, 21.7], [3.91, 8.0, 21.71], [0.62, 12.0, 23.74], [3.28, 12.0, 23.75], [3.34, 8.0, 23.94], [1.05, 8.0, 24.15], [0.01, 10.01, 24.92], [0.01, 14.0, 24.92], [4.2, 9.82, 25.05], [4.2, 14.19, 25.05], [0.91, 10.19, 27.17], [0.91, 13.82, 27.17], [3.32, 10.08, 27.33], [3.32, 13.93, 27.33], [4.28, 12.0, 28.38], [0.03, 12.0, 28.35], [6.47, 8.02, 28.29], [3.88, 8.0, 28.52], [0.53, 12.0, 30.63], [3.19, 12.0, 31.09], [3.33, 7.83, 30.76], [1.05, 7.88, 30.68], [0.07, 9.76, 31.78], [0.07, 14.24, 31.78], [4.2, 9.55, 31.99], [4.2, 14.46, 31.99], [3.92, 5.6, 45.01], [0.63, 5.6, 43.79], [3.92, 7.2, 43.97], [5.97, 7.2, 43.94], [1.87, 7.2, 43.95], [3.92, 5.6, 42.7], [0.64, 5.6, 41.94], [3.93, 5.6, 40.77], [0.64, 7.2, 40.75], [2.66, 7.2, 40.75], [5.19, 7.2, 40.76], [0.64, 5.6, 39.56], [3.93, 5.6, 38.83], [0.64, 5.6, 37.62], [3.93, 7.2, 37.62], [5.95, 7.2, 37.63], [1.91, 7.2, 37.63], [3.93, 5.59, 36.42], [0.64, 5.61, 35.7], [3.91, 5.63, 34.52], [0.63, 7.22, 34.49], [2.66, 7.24, 34.47], [5.19, 7.24, 34.49], [0.66, 5.62, 33.35], [3.92, 8.8, 45.01], [0.63, 8.8, 43.79], [3.92, 10.4, 43.97], [5.97, 10.4, 43.94], [1.87, 10.4, 43.95], [3.92, 8.8, 42.7], [0.64, 8.8, 41.94], [3.93, 8.8, 40.77], [0.64, 10.4, 40.75], [2.66, 10.4, 40.75], [5.19, 10.4, 40.76], [0.64, 8.8, 39.56], [3.93, 8.8, 38.83], [0.64, 8.8, 37.63], [3.93, 10.39, 37.65], [5.95, 10.4, 37.65], [1.91, 10.39, 37.65], [3.93, 8.79, 36.45], [0.64, 8.79, 35.73], [3.92, 8.85, 34.55], [0.65, 10.45, 34.54], [2.66, 10.44, 34.57], [5.2, 10.45, 34.58], [0.66, 8.88, 33.4], [3.92, 12.0, 45.01], [0.63, 12.0, 43.79], [3.92, 13.6, 43.97], [5.97, 13.6, 43.94], [1.87, 13.6, 43.95], [3.92, 12.0, 42.7], [0.64, 12.0, 41.94], [3.93, 12.0, 40.77], [0.64, 13.6, 40.75], [2.66, 13.6, 40.75], [5.19, 13.6, 40.76], [0.64, 12.0, 39.56], [3.93, 12.0, 38.83], [0.65, 12.0, 37.66], [3.93, 13.62, 37.65], [5.95, 13.61, 37.65], [1.91, 13.61, 37.65], [3.92, 12.0, 36.51], [0.66, 12.0, 35.77], [3.93, 12.0, 34.67], [0.65, 13.56, 34.54], [2.66, 13.57, 34.57], [5.2, 13.55, 34.58], [0.71, 12.0, 33.37], [3.92, 15.2, 45.01], [0.63, 15.2, 43.79], [3.92, 0.8, 43.97], [5.97, 0.79, 43.94], [1.87, 0.8, 43.95], [3.92, 15.2, 42.7], [0.64, 15.2, 41.94], [3.93, 15.2, 40.77], [0.64, 0.8, 40.75], [2.66, 0.8, 40.75], [5.19, 0.8, 40.76], [0.64, 15.21, 39.56], [3.93, 15.2, 38.83], [0.64, 15.21, 37.63], [3.93, 0.81, 37.62], [5.95, 0.8, 37.63], [1.91, 0.8, 37.63], [3.93, 15.22, 36.45], [0.64, 15.21, 35.73], [3.92, 15.16, 34.55], [0.63, 0.78, 34.49], [2.66, 0.76, 34.47], [5.19, 0.76, 34.49], [0.66, 15.12, 33.4], [3.92, 2.4, 45.01], [0.63, 2.39, 43.79], [3.92, 4.0, 43.97], [5.97, 3.99, 43.94], [1.87, 4.0, 43.95], [3.92, 2.4, 42.7], [0.64, 2.4, 41.94], [3.93, 2.4, 40.77], [0.64, 4.0, 40.75], [2.66, 4.0, 40.75], [5.19, 4.0, 40.76], [0.64, 2.4, 39.56], [3.93, 2.4, 38.83], [0.64, 2.4, 37.62], [3.93, 4.0, 37.61], [5.95, 4.0, 37.62], [1.91, 4.0, 37.62], [3.93, 2.41, 36.42], [0.64, 2.39, 35.7], [3.91, 2.37, 34.52], [0.64, 4.0, 34.47], [2.67, 4.0, 34.44], [5.18, 4.0, 34.44], [0.66, 2.38, 33.35]], "largest_force_eV_per_A": 0.041}, "run_times": ["structure search with the learned potential PET-MAD and D3 (248 atoms): 390 s on 16 vCPUs (Intel Xeon).", "r²SCAN+rVV10 potentials and edges of a bulk crystal in our DFT code (16 atoms): 11 s on 16 vCPUs (AMD EPYC).", "HSE06 band edges of a bulk crystal in our DFT code (16 atoms): 12 s on 16 vCPUs (AMD EPYC).", "r²SCAN+rVV10 relaxation of a slab in our DFT code (248 atoms): 1,098 s on 60 vCPUs (Intel Xeon).", "r²SCAN+rVV10 single point of a slab in our DFT code (248 atoms): 577 s on 60 vCPUs (Intel Xeon).", "r²SCAN+rVV10 relaxation of a slab in our DFT code, 2 runs (120 to 128 atoms): 138 to 317 s each on 16 vCPUs (Intel Xeon).", "r²SCAN+rVV10 single point of a slab in our DFT code, 2 runs (120 to 128 atoms): 68 to 293 s each on 16 vCPUs (AMD EPYC, Intel Xeon)."]}